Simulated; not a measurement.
{"formula": "Y4AlSbS9", "space_group": "Aea2", "property": "orbital make-up of the electronic states", "method": {"name": "r²SCAN, with Löwdin's projections of the states", "program": "our DFT code", "known_error": "In our tests on 61 crystals, our DFT code and VASP agreed within 0.05 eV on a centre and 1 point on a share nine times in ten, but another choice of orbitals often changes a share by 10 to 60% of itself, and typically moves a centre by 0.1 eV, or by 0.3 for an early metal's d and 0.7 for a metal's p."}, "notes": ["Our DFT code projects the states on free atoms' orbitals, made orthogonal by Löwdin's method, and our own script averages over energy, so counts and shares are approximate.", "A shell's centre is the mean energy of the middle 80% of its filled states, over all its element's atoms, and its marks are the means around their 10% and 90% points. Its count includes its share of the bonds, so a formally empty shell has one too.", "Energies are from the valence-band top, and states are counted down to −17 eV. A shell may have gaps between its marks, so its centre is a mean and needn't be a level. Weight in a distant band can pull a mark far out, and the centre too.", "The shares of the highest filled and the lowest empty state are means over any states that are degenerate with them. Those within 0.3 eV can differ, since a flatter band nearby can outweigh that state.", "The rest of the states lies in shells that aren't named, such as most elements' outer s, or in no orbital, as between the atoms. Most metals' empty p shells aren't projected on, so their neighbours' counts and shares take in part of that weight.", "The d shell of Y is wide enough to take in part of the neighbours' states, so its weight in the filled states can be too high.", "These states are calculated without spin–orbit coupling, which would split Sb 5p.", "The remaining notes are on the crystal's structure and ground state.", "The gap in r²SCAN is typically 20 to 30% too narrow, by our tests."], "structure": {"cell": {"a": 13.504, "b": 13.863, "c": 14.129}, "sites": [["Y", "8b", 0.0995, 0.1719, 0], ["Y", "8b", 0.1043, 0.1095, 0.4526], ["Y", "8b", 0.1858, 0.1653, 0.7188], ["Y", "8b", 0.1887, 0.39, 0.4916], ["Al", "8b", 0.0905, 0.3945, 0.2272], ["Sb", "8b", 0.1138, 0.4202, 0.7635], ["S", "4a", 0, 0, 0.0092], ["S", "4a", 0, 0, 0.638], ["S", "8b", 0.0124, 0.1911, 0.8197], ["S", "8b", 0.0697, 0.2538, 0.5745], ["S", "8b", 0.082, 0.0942, 0.2565], ["S", "8b", 0.0992, 0.4096, 0.9363], ["S", "8b", 0.1877, 0.3011, 0.133], ["S", "8b", 0.1962, 0.4852, 0.315], ["S", "8b", 0.2447, 0.2319, 0.3869], ["S", "8b", 0.2465, 0.0579, 0.0709]], "relaxed_in": "r²SCAN", "starting_structure": "a guess, made by putting other elements into another crystal's structure, and relaxing or resizing it with learned potentials"}, "values": {"filled_shells": {"Y 4d": {"electrons_per_atom": 1.7, "centre_eV": null, "lower_mark_eV": null, "upper_mark_eV": -0.9}, "Al 3p": {"electrons_per_atom": 1.6, "centre_eV": null, "lower_mark_eV": null, "upper_mark_eV": -1.8}, "Sb 5s": {"electrons_per_atom": 1.8, "centre_eV": -7.93, "lower_mark_eV": -13.5, "upper_mark_eV": -1.3}, "Sb 5p": {"electrons_per_atom": 2.4, "centre_eV": null, "lower_mark_eV": null, "upper_mark_eV": -0.9}, "S 3p": {"electrons_per_atom": 4.7, "centre_eV": -2.01, "lower_mark_eV": -4.0, "upper_mark_eV": -0.5}}, "shares_within_0.3_eV_of_the_valence_band_top_percent": {"S 3p": 87, "Y 4d": 5, "Sb 5p": 3, "Sb 5s": 2, "the rest": 2}, "shares_within_0.3_eV_of_the_conduction_band_bottom_percent": {"Y 4d": 46, "Sb 5p": 24, "S 3p": 16, "Al 3p": 1, "Sb 5s": 1, "the rest": 12}, "shares_of_the_highest_filled_state_percent": {"S 3p": 84, "Y 4d": 6, "Sb 5p": 4, "Sb 5s": 3, "the rest": 2}, "shares_of_the_lowest_empty_state_percent": {"Y 4d": 44, "Sb 5p": 26, "S 3p": 18, "Al 3p": 1, "Sb 5s": 1, "the rest": 11}}, "ground_state": {"method": "r²SCAN", "program": "our DFT code", "energy_above_hull_meV_per_atom": 0, "magnetic_order": "none"}, "notes_on_the_results": {"notes": ["Part of Y 4d lies far down, among the s bands, which pull its lower mark down to −11.5 eV, and can pull its centre too, which comes out at −3.24 eV, so neither is given as a value.", "Part of Al 3p lies far down, among the s bands, which pull its lower mark down to −12.2 eV, and can pull its centre too, which comes out at −6.39 eV, so neither is given as a value.", "Part of Sb 5p lies far down, among the s bands, which pull its lower mark down to −11.6 eV, and can pull its centre too, which comes out at −3.98 eV, so neither is given as a value."]}, "run_times": {"this_property": ["Our DFT code, r²SCAN single point with density of states (60 atoms, 3×3×3 k-mesh, 144-point k-mesh for the density of states): 7.3 min on 16 vCPUs (AMD EPYC)."]}}